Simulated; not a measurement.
{"material": "Fd-3m C(100) on Pmc2₁ AlGaN₂(110) [wurtzite (10-10)]", "family": "junctions of semiconductors and insulators", "design": {"substrate": "AlGaN2", "film": "C", "fit": 1}, "method": "One abrupt interface between two stoichiometric slabs in vacuum, at 0 K, with the film strained to the substrate. Indices are on the axes of each space group's standard setting. Each crystal was relaxed beforehand in r²SCAN+rVV10 in VASP. The learned potential PET-MAD ranked its faces and endings, and with D3 chose the arrangement, and but for magnetic metals and some other magnets set the film's thinning and inner displacements and each slab's far face, which DFT holds as they are. r²SCAN+rVV10 in our DFT code (PAW, 480 eV, dipole correction) relaxed up to 6 Å on each side of the interface, and the same atoms of each slab alone, for up to three pairs of endings. The values are those of the pair with the highest work of separation less the cost of its two cuts, which is the potential's less what the bare slabs gain in DFT. Band edges are those of the unstrained bulk crystals in HSE06, plus any spin–orbit shift from r²SCAN in VASP, lined up by the atoms' potentials in each slab's middle, and followed to the interface along any field there.", "check_against_measurements": {"summary": "The valence offsets were compared with published measurements on 103 pairs, whatever face was measured, and the conduction offsets on 40, many of them derived from measured gaps. They were 0.91 and 0.93 eV off (root mean square). Half of the valence offsets were within 0.38 eV, but 19 missed by over 1 eV, and the worst by 3.9 eV. Sorted afterwards, those with a face that is said to be made neutral by a partly filled plane, or with a warning of a field, did no better than predicting no change, and those with a gap of over 6 eV were about 1.2 eV off. The work and the dipole are unchecked. About a fifth of the library was added after this comparison: most of its magnets, ordered alloys and semimetals, every crystal of over 24 atoms, and those with Pr, Nd or a noble gas.", "properties": {"valence offset": {"bar": "missed, with a mean error in a change of 0.92 eV, against a bar of 0.35 and 1.76 for predicting no change", "least_change_taken_as_resolved": "0.95 eV"}, "conduction offset": {"bar": "missed, with a mean error in a change of 0.70 eV, against a bar of 0.35 and 1.42 for predicting no change", "least_change_taken_as_resolved": "0.95 eV"}}}, "known_limit": "Our DFT code often warns that a k-mesh, which is shifted off Γ, lacks the crystal's symmetry. For 107 bulk crystals with that warning, the HSE06 gaps were within 0.1 eV of VASP's. Its effect on the slabs is untested.", "warnings": ["AlGaN₂ is a small ordered cell, which stands for a crystal whose mixed atoms are usually disordered. Its gap and band edges may differ from a random one's by a few tenths of an eV.", "Nothing tests how far the two crystals would react in time, or whether this interface could be grown. Other faces, endings or oxygen contents can give very different values."], "caution": "Some of these results are doubtful; see the notes after them.", "substrate": {"formula": "AlGaN2", "space_group": "Pmc2_1", "lattice_lengths_A": [3.141, 5.435, 5.088], "face": "(110)", "cells_in_the_ending": 1, "outer_planes_before_relaxing": "AlGaN₂, AlGaN₂ at 0.9 Å, AlGaN₂ at 2.7 Å", "on_the_relaxed_bare_face": "each element's outermost atom lies at a depth of 0.0 Å for N, 0.2 Å for Ga and 0.2 Å for Al", "hse06_gap_eV": 4.39, "r2scan_rvv10_gap_without_spin_orbit_coupling_eV": 3.55, "spin_orbit_coupling_included": true, "bare_ionisation_energy_eV": 6.78, "bare_electron_affinity_eV": 2.39}, "film": {"formula": "C", "space_group": "Fd-3m", "lattice_lengths_A": [3.559, 3.559, 3.559], "face": "(100)", "cells_in_the_ending": 1, "outer_planes_before_relaxing": "C, C at 0.9 Å, C at 1.8 Å, C at 2.7 Å", "note": "The lattice lengths are the unstrained crystal's, and the bare levels the strained film's.", "hse06_gap_eV": 5.3, "r2scan_rvv10_gap_without_spin_orbit_coupling_eV": 4.34, "spin_orbit_coupling_included": false, "bare_ionisation_energy_eV": 6.72, "bare_electron_affinity_eV": 1.42}, "fit": "10 cells of C(100) on 2 of AlGaN₂(110), with [011] along [001], in 63.9 Å² and 292 atoms; the film is strained by +1.1% and −0.2% in the plane and −0.1% along its normal", "values": {"valence_offset_eV": 1.5, "conduction_offset_eV": 2.42, "work_of_separation_J_per_m2": 3.48, "shortest_distance_across_A": 1.52, "interface_dipole_eV": 1.45, "alignment": "staggered (type II), with the lower conduction edge in AlGaN₂ and the higher valence edge in C"}, "standard_errors": {}, "definitions": {"valence_offset_eV": "The film's valence edge less the substrate's.", "conduction_offset_eV": "The film's conduction edge less the substrate's.", "work_of_separation_J_per_m2": "The energy to part the interface into two relaxed slabs, with the film still strained.", "shortest_distance_across_A": "The shortest distance between an atom of the substrate and one of the film.", "interface_dipole_eV": "How far joining raises the film's levels against the substrate's, from where a common vacuum level puts them."}, "search": ["the learned potential PET-MAD, with D3's dispersion, relaxed 32 placings, and has a work of separation of 3.14 J/m² for this one", "AlGaN₂ ends, before relaxing and in one cell of its face, in AlGaN₂, AlGaN₂ at 0.9 Å, AlGaN₂ at 2.7 Å", "C ends, before relaxing and in one cell of its face, in C, C at 0.9 Å, C at 1.8 Å, C at 2.7 Å", "AlGaN₂'s indices are on its ordered cell's axes, and its (110) is the (10-10) face of its parent wurtzite", "the far face of C, away from the interface, is capped with hydrogen, which the count of atoms includes"], "other_endings": [], "bonding": "shortest distance across 1.52 Å (C–N, the film's atom first); contacts within 1.17 times their covalent radii and 0.7 Å of both atoms' shortest: C–N 6.3 per nm² at 1.52–1.53 Å, C–Ga 4.7 per nm² at 1.96–2.22 Å, C–Al 3.1 per nm² at 1.97–2.00 Å", "structure": {"cell_A": [[5.088, 0.0, 0.0], [0.0, 12.555, 0.0], [0.0, 0.0, 46.08]], "symbols": "N Ga Al N N Al Ga N N Ga Al N N Al Ga N N Ga Al N N Al Ga N N Ga Al N N Al Ga N N Ga Al N N Al Ga N N Ga Al N N Al Ga N N Ga Al N N Al Ga N N Ga Al N N Al Ga N N Ga Al N N Al Ga N N Ga Al N N Al Ga N N Ga Al N N Al Ga N N Ga Al N N Al Ga N N Ga Al N N Al Ga N N Ga Al N N Al Ga N C C C C C C C C C C C C C C C C H H C C C C C C C C C C C C C C C C H H C C C C C C C C C C C C C C C C H H C C C C C C C C C C C C C C C C H H C C C C C C C C C C C C C C C C H H C C C C C C C C C C C C C C C C H H C C C C C C C C C C C C C C C C H H C C C C C C C C C C C C C C C C H H C C C C C C C C C C C C C C C C H H C C C C C C C C C C C C C C C C H H", "substrate_atoms": 112, "positions_from_the_learned_potential_A": [[0.6, 3.94, 6.52], [2.39, 3.92, 6.75], [2.41, 0.77, 6.75], [0.66, 0.73, 6.53], [3.22, 5.51, 7.34], [0.02, 5.49, 7.31], [0.03, 2.32, 7.3], [3.16, 2.31, 7.4], [0.58, 5.51, 9.18], [2.52, 5.49, 9.24], [2.53, 2.34, 9.24], [0.66, 2.31, 9.22], [3.2, 0.8, 10.08], [0.01, 0.78, 10.09], [0.02, 3.9, 10.09], [3.14, 3.88, 10.12], [0.58, 0.81, 11.9], [2.54, 0.78, 11.91], [2.54, 3.91, 11.92], [0.66, 3.88, 11.94], [3.2, 2.38, 12.8], [5.09, 2.35, 12.82], [5.09, 5.47, 12.83], [3.12, 5.45, 12.84], [0.58, 2.38, 14.62], [2.54, 2.35, 14.63], [2.54, 5.48, 14.64], [0.66, 5.45, 14.66], [3.2, 3.95, 15.52], [5.09, 3.92, 15.54], [5.09, 0.77, 15.55], [3.12, 0.74, 15.56], [0.58, 3.95, 17.34], [2.54, 3.93, 17.35], [2.54, 0.78, 17.36], [0.66, 0.74, 17.38], [3.2, 5.52, 18.24], [5.09, 5.49, 18.26], [5.09, 2.34, 18.27], [3.12, 2.32, 18.28], [0.6, 5.53, 20.01], [2.54, 5.49, 20.04], [2.55, 2.33, 20.14], [0.65, 2.3, 20.12], [3.18, 0.82, 21.2], [0.01, 0.79, 21.08], [0.0, 3.94, 20.9], [3.14, 3.91, 21.01], [0.55, 0.82, 22.97], [2.55, 0.79, 23.15], [2.54, 4.07, 22.77], [0.67, 4.01, 22.66], [3.25, 2.77, 23.89], [0.07, 2.6, 23.7], [0.06, 5.58, 23.62], [3.16, 5.6, 23.78], [0.6, 10.22, 6.52], [2.39, 10.19, 6.75], [2.41, 7.05, 6.75], [0.66, 7.01, 6.53], [3.22, 11.79, 7.34], [0.02, 11.77, 7.31], [0.03, 8.6, 7.3], [3.16, 8.59, 7.4], [0.58, 11.79, 9.18], [2.52, 11.77, 9.24], [2.53, 8.61, 9.24], [0.66, 8.58, 9.22], [3.2, 7.08, 10.08], [0.01, 7.06, 10.09], [0.02, 10.18, 10.09], [3.14, 10.16, 10.12], [0.58, 7.08, 11.9], [2.54, 7.06, 11.91], [2.54, 10.19, 11.92], [0.66, 10.15, 11.94], [3.2, 8.66, 12.8], [5.09, 8.63, 12.82], [5.09, 11.75, 12.83], [3.12, 11.73, 12.84], [0.58, 8.66, 14.62], [2.54, 8.63, 14.63], [2.54, 11.76, 14.64], [0.66, 11.73, 14.66], [3.2, 10.23, 15.52], [5.09, 10.2, 15.54], [5.09, 7.05, 15.55], [3.12, 7.02, 15.56], [0.58, 10.23, 17.34], [2.54, 10.2, 17.35], [2.54, 7.05, 17.36], [0.66, 7.02, 17.38], [3.2, 11.8, 18.24], [5.09, 11.77, 18.26], [5.09, 8.62, 18.27], [3.12, 8.59, 18.28], [0.58, 11.83, 20.09], [2.55, 11.8, 20.12], [2.54, 8.62, 20.04], [0.66, 8.6, 20.04], [3.2, 7.1, 20.92], [5.08, 7.07, 20.86], [5.08, 10.18, 20.89], [3.14, 10.14, 20.99], [0.6, 7.09, 22.59], [2.53, 7.08, 22.71], [2.54, 10.04, 22.75], [0.67, 10.05, 22.65], [3.23, 8.54, 23.78], [0.06, 8.54, 23.57], [0.06, 11.53, 23.71], [3.17, 11.37, 23.86], [4.61, 0.79, 38.55], [4.46, 2.05, 37.71], [0.65, 2.05, 36.81], [0.65, 0.79, 35.93], [4.47, 0.79, 35.04], [4.47, 2.05, 34.16], [0.65, 2.05, 33.27], [0.65, 0.79, 32.38], [4.47, 0.79, 31.49], [4.47, 2.05, 30.6], [0.65, 2.05, 29.71], [0.64, 0.79, 28.85], [4.45, 0.79, 27.93], [4.45, 2.03, 27.01], [0.73, 2.04, 26.24], [1.22, 0.8, 25.63], [4.2, 0.79, 39.56], [0.53, 0.79, 38.82], [4.61, 10.84, 38.55], [4.46, 12.09, 37.71], [0.65, 12.09, 36.81], [0.65, 10.84, 35.93], [4.47, 10.84, 35.04], [4.47, 12.09, 34.16], [0.65, 12.09, 33.27], [0.65, 10.84, 32.38], [4.47, 10.84, 31.49], [4.47, 12.09, 30.6], [0.65, 12.09, 29.71], [0.63, 10.83, 28.83], [4.44, 10.82, 27.91], [4.44, 12.1, 27.01], [0.73, 12.11, 26.25], [1.02, 10.94, 25.36], [4.2, 10.84, 39.56], [0.53, 10.83, 38.82], [4.61, 8.33, 38.55], [4.46, 9.58, 37.71], [0.65, 9.58, 36.81], [0.65, 8.33, 35.93], [4.47, 8.33, 35.04], [4.47, 9.58, 34.16], [0.65, 9.58, 33.27], [0.65, 8.33, 32.38], [4.47, 8.33, 31.49], [4.47, 9.58, 30.6], [0.65, 9.58, 29.71], [0.64, 8.32, 28.8], [4.46, 8.33, 27.85], [4.45, 9.6, 26.93], [0.73, 9.62, 26.13], [1.03, 8.37, 25.28], [4.2, 8.33, 39.56], [0.53, 8.32, 38.82], [4.61, 5.82, 38.55], [4.46, 7.07, 37.71], [0.65, 7.07, 36.81], [0.65, 5.82, 35.93], [4.47, 5.82, 35.04], [4.47, 7.07, 34.16], [0.65, 7.07, 33.27], [0.65, 5.82, 32.38], [4.47, 5.82, 31.49], [4.47, 7.07, 30.6], [0.65, 7.07, 29.71], [0.65, 5.81, 28.79], [4.46, 5.81, 27.85], [4.46, 7.07, 26.91], [0.73, 7.08, 26.11], [1.03, 5.78, 25.32], [4.2, 5.82, 39.56], [0.53, 5.81, 38.82], [4.61, 3.3, 38.55], [4.46, 4.56, 37.71], [0.65, 4.56, 36.81], [0.65, 3.3, 35.93], [4.47, 3.3, 35.04], [4.47, 4.56, 34.16], [0.65, 4.56, 33.27], [0.65, 3.3, 32.38], [4.47, 3.3, 31.49], [4.47, 4.56, 30.6], [0.65, 4.56, 29.71], [0.64, 3.32, 28.84], [4.46, 3.31, 27.9], [4.46, 4.54, 26.93], [0.75, 4.51, 26.14], [1.03, 3.21, 25.34], [4.2, 3.31, 39.56], [0.53, 3.3, 38.82], [2.07, 0.79, 38.55], [1.92, 2.05, 37.71], [3.19, 2.05, 36.81], [3.19, 0.79, 35.93], [1.92, 0.79, 35.04], [1.92, 2.05, 34.16], [3.19, 2.05, 33.27], [3.19, 0.79, 32.38], [1.92, 0.79, 31.49], [1.92, 2.05, 30.6], [3.19, 2.05, 29.71], [3.2, 0.79, 28.86], [1.92, 0.79, 28.05], [1.92, 2.07, 27.24], [3.06, 2.04, 26.22], [2.62, 0.8, 25.54], [1.66, 0.79, 39.56], [3.07, 0.79, 38.82], [2.07, 10.84, 38.55], [1.92, 12.09, 37.71], [3.19, 12.09, 36.81], [3.19, 10.84, 35.93], [1.92, 10.84, 35.04], [1.92, 12.09, 34.16], [3.19, 12.09, 33.27], [3.19, 10.84, 32.38], [1.92, 10.84, 31.49], [1.92, 12.09, 30.6], [3.19, 12.09, 29.71], [3.19, 10.83, 28.84], [1.92, 10.83, 28.01], [1.92, 12.08, 27.23], [3.06, 12.11, 26.21], [2.69, 10.98, 25.26], [1.66, 10.84, 39.56], [3.07, 10.83, 38.82], [2.07, 8.33, 38.55], [1.92, 9.58, 37.71], [3.19, 9.58, 36.81], [3.19, 8.33, 35.93], [1.92, 8.33, 35.04], [1.92, 9.58, 34.16], [3.19, 9.58, 33.27], [3.19, 8.33, 32.38], [1.92, 8.33, 31.49], [1.92, 9.58, 30.6], [3.19, 9.58, 29.71], [3.21, 8.33, 28.8], [1.93, 8.33, 27.95], [1.92, 9.61, 27.09], [3.07, 9.64, 26.05], [2.7, 8.39, 25.19], [1.66, 8.33, 39.56], [3.07, 8.32, 38.82], [2.07, 5.82, 38.55], [1.92, 7.07, 37.71], [3.19, 7.07, 36.81], [3.19, 5.82, 35.93], [1.92, 5.82, 35.04], [1.92, 7.07, 34.16], [3.19, 7.07, 33.27], [3.19, 5.82, 32.38], [1.92, 5.82, 31.49], [1.92, 7.07, 30.6], [3.19, 7.07, 29.71], [3.21, 5.81, 28.8], [1.94, 5.82, 27.95], [1.93, 7.08, 27.07], [3.08, 7.08, 26.03], [2.69, 5.76, 25.2], [1.66, 5.82, 39.56], [3.07, 5.81, 38.82], [2.07, 3.3, 38.55], [1.92, 4.56, 37.71], [3.19, 4.56, 36.81], [3.19, 3.3, 35.93], [1.92, 3.3, 35.04], [1.92, 4.56, 34.16], [3.19, 4.56, 33.27], [3.19, 3.3, 32.38], [1.92, 3.3, 31.49], [1.92, 4.56, 30.6], [3.19, 4.56, 29.71], [3.21, 3.31, 28.84], [1.92, 3.32, 28.02], [1.93, 4.53, 27.11], [3.08, 4.51, 26.07], [2.71, 3.17, 25.28], [1.66, 3.31, 39.56], [3.07, 3.3, 38.82]], "relaxed_positions_A": [[0.6, 3.94, 6.52], [2.39, 3.92, 6.75], [2.41, 0.77, 6.75], [0.66, 0.73, 6.53], [3.22, 5.51, 7.34], [0.02, 5.49, 7.31], [0.03, 2.32, 7.3], [3.16, 2.31, 7.4], [0.58, 5.51, 9.18], [2.52, 5.49, 9.24], [2.53, 2.34, 9.24], [0.66, 2.31, 9.22], [3.2, 0.8, 10.08], [0.01, 0.78, 10.09], [0.02, 3.9, 10.09], [3.14, 3.88, 10.12], [0.58, 0.81, 11.9], [2.54, 0.78, 11.91], [2.54, 3.91, 11.92], [0.66, 3.88, 11.94], [3.2, 2.38, 12.8], [5.09, 2.35, 12.82], [5.09, 5.47, 12.83], [3.12, 5.45, 12.84], [0.58, 2.38, 14.62], [2.54, 2.35, 14.63], [2.54, 5.48, 14.64], [0.66, 5.45, 14.66], [3.2, 3.95, 15.52], [5.09, 3.92, 15.54], [5.09, 0.77, 15.55], [3.12, 0.74, 15.56], [0.58, 3.95, 17.34], [2.54, 3.93, 17.35], [2.54, 0.78, 17.36], [0.66, 0.74, 17.38], [3.2, 5.52, 18.24], [5.09, 5.49, 18.26], [5.09, 2.34, 18.27], [3.12, 2.32, 18.28], [0.6, 5.53, 20.0], [2.53, 5.5, 20.04], [2.55, 2.32, 20.15], [0.65, 2.29, 20.12], [3.19, 0.82, 21.21], [0.01, 0.79, 21.12], [0.0, 3.93, 20.9], [3.14, 3.92, 21.0], [0.56, 0.83, 23.0], [2.58, 0.8, 23.28], [2.54, 4.08, 22.78], [0.68, 4.02, 22.66], [3.26, 2.81, 23.91], [0.07, 2.62, 23.71], [0.06, 5.58, 23.64], [3.16, 5.61, 23.79], [0.6, 10.22, 6.52], [2.39, 10.19, 6.75], [2.41, 7.05, 6.75], [0.66, 7.01, 6.53], [3.22, 11.79, 7.34], [0.02, 11.77, 7.31], [0.03, 8.6, 7.3], [3.16, 8.59, 7.4], [0.58, 11.79, 9.18], [2.52, 11.77, 9.24], [2.53, 8.61, 9.24], [0.66, 8.58, 9.22], [3.2, 7.08, 10.08], [0.01, 7.06, 10.09], [0.02, 10.18, 10.09], [3.14, 10.16, 10.12], [0.58, 7.08, 11.9], [2.54, 7.06, 11.91], [2.54, 10.19, 11.92], [0.66, 10.15, 11.94], [3.2, 8.66, 12.8], [5.09, 8.63, 12.82], [5.09, 11.75, 12.83], [3.12, 11.73, 12.84], [0.58, 8.66, 14.62], [2.54, 8.63, 14.63], [2.54, 11.76, 14.64], [0.66, 11.73, 14.66], [3.2, 10.23, 15.52], [5.09, 10.2, 15.54], [5.09, 7.05, 15.55], [3.12, 7.02, 15.56], [0.58, 10.23, 17.34], [2.54, 10.2, 17.35], [2.54, 7.05, 17.36], [0.66, 7.02, 17.38], [3.2, 11.8, 18.24], [5.09, 11.77, 18.26], [5.09, 8.62, 18.27], [3.12, 8.59, 18.28], [0.58, 11.84, 20.08], [2.55, 11.81, 20.15], [2.54, 8.63, 20.05], [0.66, 8.59, 20.03], [3.2, 7.1, 20.93], [5.09, 7.06, 20.87], [5.09, 10.18, 20.9], [3.14, 10.14, 21.0], [0.61, 7.09, 22.59], [2.53, 7.08, 22.73], [2.54, 10.04, 22.77], [0.67, 10.05, 22.66], [3.22, 8.54, 23.79], [0.06, 8.54, 23.59], [0.07, 11.53, 23.73], [3.2, 11.35, 23.89], [4.61, 0.8, 38.57], [4.45, 2.06, 37.73], [0.64, 2.06, 36.83], [0.64, 0.8, 35.95], [4.46, 0.8, 35.06], [4.46, 2.06, 34.18], [0.64, 2.06, 33.29], [0.64, 0.8, 32.4], [4.46, 0.8, 31.51], [4.46, 2.06, 30.62], [0.64, 2.06, 29.73], [0.63, 0.8, 28.87], [4.45, 0.8, 27.93], [4.44, 2.05, 27.01], [0.71, 2.06, 26.24], [1.2, 0.8, 25.67], [4.19, 0.8, 39.57], [0.52, 0.8, 38.83], [4.61, 10.85, 38.57], [4.45, 12.1, 37.73], [0.64, 12.1, 36.83], [0.64, 10.85, 35.95], [4.46, 10.85, 35.06], [4.46, 12.1, 34.18], [0.64, 12.1, 33.29], [0.64, 10.85, 32.4], [4.46, 10.85, 31.51], [4.46, 12.1, 30.62], [0.64, 12.1, 29.73], [0.63, 10.84, 28.85], [4.45, 10.84, 27.91], [4.44, 12.11, 27.01], [0.72, 12.11, 26.25], [1.04, 10.93, 25.36], [4.19, 10.85, 39.57], [0.52, 10.84, 38.83], [4.61, 8.34, 38.57], [4.45, 9.59, 37.73], [0.64, 9.59, 36.83], [0.64, 8.34, 35.95], [4.46, 8.34, 35.06], [4.46, 9.59, 34.18], [0.64, 9.59, 33.29], [0.64, 8.33, 32.4], [4.46, 8.33, 31.51], [4.46, 9.59, 30.62], [0.64, 9.59, 29.73], [0.64, 8.33, 28.82], [4.45, 8.34, 27.86], [4.45, 9.61, 26.94], [0.73, 9.63, 26.15], [1.03, 8.37, 25.3], [4.19, 8.34, 39.57], [0.52, 8.33, 38.83], [4.61, 5.82, 38.57], [4.45, 7.08, 37.73], [0.64, 7.08, 36.83], [0.64, 5.82, 35.95], [4.46, 5.82, 35.06], [4.46, 7.08, 34.18], [0.64, 7.08, 33.29], [0.64, 5.82, 32.4], [4.46, 5.82, 31.51], [4.46, 7.08, 30.62], [0.64, 7.08, 29.73], [0.64, 5.82, 28.82], [4.45, 5.82, 27.87], [4.46, 7.08, 26.92], [0.73, 7.08, 26.13], [1.03, 5.78, 25.32], [4.19, 5.82, 39.57], [0.52, 5.82, 38.83], [4.61, 3.31, 38.57], [4.45, 4.57, 37.73], [0.64, 4.57, 36.83], [0.64, 3.31, 35.95], [4.46, 3.31, 35.06], [4.46, 4.57, 34.18], [0.64, 4.57, 33.29], [0.64, 3.31, 32.4], [4.46, 3.31, 31.51], [4.46, 4.57, 30.62], [0.64, 4.57, 29.73], [0.63, 3.32, 28.85], [4.45, 3.32, 27.91], [4.45, 4.55, 26.94], [0.73, 4.53, 26.16], [1.04, 3.24, 25.35], [4.19, 3.31, 39.57], [0.52, 3.31, 38.83], [2.06, 0.8, 38.57], [1.91, 2.06, 37.73], [3.18, 2.06, 36.83], [3.19, 0.8, 35.95], [1.91, 0.8, 35.06], [1.91, 2.06, 34.18], [3.19, 2.06, 33.29], [3.19, 0.8, 32.4], [1.91, 0.8, 31.51], [1.91, 2.06, 30.62], [3.19, 2.06, 29.73], [3.2, 0.8, 28.87], [1.92, 0.8, 28.06], [1.93, 2.07, 27.24], [3.06, 2.05, 26.22], [2.62, 0.8, 25.5], [1.65, 0.8, 39.57], [3.07, 0.8, 38.83], [2.06, 10.85, 38.57], [1.91, 12.1, 37.73], [3.18, 12.1, 36.83], [3.19, 10.85, 35.95], [1.91, 10.85, 35.06], [1.91, 12.1, 34.18], [3.19, 12.1, 33.29], [3.19, 10.85, 32.4], [1.91, 10.85, 31.51], [1.91, 12.1, 30.62], [3.19, 12.1, 29.73], [3.2, 10.84, 28.85], [1.92, 10.83, 28.02], [1.93, 12.09, 27.24], [3.07, 12.11, 26.22], [2.7, 10.97, 25.28], [1.65, 10.85, 39.57], [3.07, 10.84, 38.83], [2.06, 8.34, 38.57], [1.91, 9.59, 37.73], [3.18, 9.59, 36.83], [3.19, 8.34, 35.95], [1.91, 8.34, 35.06], [1.91, 9.59, 34.18], [3.19, 9.59, 33.29], [3.19, 8.33, 32.4], [1.91, 8.33, 31.51], [1.91, 9.59, 30.62], [3.19, 9.59, 29.73], [3.2, 8.33, 28.82], [1.93, 8.34, 27.96], [1.92, 9.61, 27.11], [3.08, 9.63, 26.07], [2.69, 8.39, 25.22], [1.65, 8.34, 39.57], [3.07, 8.33, 38.83], [2.06, 5.82, 38.57], [1.91, 7.08, 37.73], [3.18, 7.08, 36.83], [3.19, 5.82, 35.95], [1.91, 5.82, 35.06], [1.91, 7.08, 34.18], [3.19, 7.08, 33.29], [3.19, 5.82, 32.4], [1.91, 5.82, 31.51], [1.91, 7.08, 30.62], [3.19, 7.08, 29.73], [3.2, 5.82, 28.82], [1.93, 5.82, 27.96], [1.92, 7.08, 27.08], [3.09, 7.08, 26.04], [2.68, 5.77, 25.22], [1.65, 5.82, 39.57], [3.07, 5.82, 38.83], [2.06, 3.31, 38.57], [1.91, 4.57, 37.73], [3.18, 4.57, 36.83], [3.19, 3.31, 35.95], [1.91, 3.31, 35.06], [1.91, 4.57, 34.18], [3.19, 4.57, 33.29], [3.19, 3.31, 32.4], [1.91, 3.31, 31.51], [1.91, 4.57, 30.62], [3.19, 4.57, 29.73], [3.2, 3.32, 28.85], [1.91, 3.33, 28.03], [1.92, 4.55, 27.12], [3.09, 4.53, 26.08], [2.71, 3.19, 25.29], [1.65, 3.31, 39.57], [3.07, 3.31, 38.83]], "largest_force_eV_per_A": 0.143}, "notes_on_the_results": {"warnings": ["Alone, the slab of C has states deep in its gap, as a face that isn't fully reconstructed does. Its bare levels, the dipole and the work may therefore be far from a real surface's, and so may the line-up where the crystals hardly bond."]}, "run_times": ["structure search with the learned potential PET-MAD and D3 (292 atoms): 1,606 s on 16 vCPUs (AMD EPYC).", "r²SCAN+rVV10 potentials and edges of a bulk crystal in our DFT code, 2 runs (2 to 8 atoms): 5 to 7 s each on 16 vCPUs (AMD EPYC).", "HSE06 band edges of a bulk crystal in our DFT code, 2 runs (2 to 8 atoms): 4 to 7 s each on 16 vCPUs (AMD EPYC).", "r²SCAN+rVV10 relaxation of a slab in our DFT code, 4 runs (112 to 292 atoms): 69 to 2,096 s each on 16 vCPUs (AMD EPYC, Intel Xeon).", "r²SCAN+rVV10 single point of a slab in our DFT code, 3 runs (112 to 292 atoms): 30 to 186 s each on 16 vCPUs (AMD EPYC)."]}